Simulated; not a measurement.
{"formula": "MoNi3P2", "space_group": "Pmc2_1", "property": "plasma frequency and Fermi velocity", "method": {"name": "r²SCAN", "program": "The DFT code and BoltzTraP2 26.3.1", "known_error": "In our tests on 28 metals, its plasma frequencies missed the measured ones by 13% in the median and were mostly too high, most of all in the magnets Fe and FeSn, at 1.7 and 2.6 times the measured."}, "notes": ["BoltzTraP2 interpolated the bands from 630 irreducible k-points. The sums over the Fermi surface are at 300 K, without spin–orbit coupling. The plasma frequency is Drude's, unscreened. All electrons are taken to have one mean free path λ, which isn't calculated. Correlations that make electrons heavier are left out."], "structure": {"cell": {"a": 3.547, "b": 6.774, "c": 5.779}, "sites": [["Mo", "2a", 0, 0.0743, 0], ["Ni", "2a", 0, 0.327, 0.3918], ["Ni", "2b", 0.5, 0.1965, 0.6679], ["Ni", "2b", 0.5, 0.4055, 0.0618], ["P", "2a", 0, 0.3725, 0.7789], ["P", "2b", 0.5, 0.1304, 0.2905]], "relaxed_in": "r²SCAN", "starting_structure": "a guess, made by putting other elements into another crystal's structure, and relaxing or resizing it with learned potentials"}, "values": {"plasma_frequency_eV": 2.05, "rms_fermi_velocity_1e5_m_per_s": 2.15, "resistivity_times_mean_free_path_1e-16_ohm_m2": 27.6, "lowest_plasma_frequency_eV": 1.2, "highest_plasma_frequency_eV": 2.74, "resistivity_times_mean_free_path_along_best_axis_1e-16_ohm_m2": 16.8, "resistivity_times_mean_free_path_along_worst_axis_1e-16_ohm_m2": 64.6}, "ground_state": {"method": "r²SCAN", "program": "dft", "energy_above_hull_meV_per_atom": 0, "magnetic_order": "none"}, "notes_on_the_results": {"notes": ["The plasma frequency is 2.74 eV along c, 1.93 along a and 1.20 along b, with a root mean square of 2.05. On their own k-mesh, these sums have 0.40 states per eV and atom at the Fermi level.", "The resistivity times λ is 16.8 × 10⁻¹⁶ Ω m² along c, 29.6 along a and 64.6 along b, with a harmonic mean of 27.6."]}, "run_times": {"this_property": ["r²SCAN single point with band energies, 5 runs (12 atoms, 320 k-points): from 11 s (bands at 105 k-points) to 28 s (bands at 630 k-points) on 16 vCPUs (AMD EPYC), summing to 1.7 min.", "BoltzTraP2, band interpolation and Boltzmann transport, 3 runs (12 atoms, 6 bands): from 3 s (105 irreducible k-points) to 4 s (630 irreducible k-points) on 4 vCPUs (Intel Xeon), summing to 10 s.", "Together these used 28 vCPU-minutes."]}}